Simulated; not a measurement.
{"formula": "Ca4CmO(BO3)3", "space_group": "Cm", "property": "magnetic ground state among collinear orders", "method": {"name": "r²SCAN", "program": "dft", "known_error": "On compounds of Ce, Yb and the actinides in our tests, it told rightly whether a magnet has a net moment or is an antiferromagnet in 29 of 41, and gave moments to 30 of 43 that have no magnetic order."}, "notes": ["The moments are spins alone, and a site's is that within a sphere whose radius is about 0.4 of its atom's shortest bond.", "The values with spin–orbit coupling rest on a further run, with no atom moved and the spins started along c. All the others leave it out.", "Nearly all the compounds of Cm from which the hull is built are copies of like elements' compounds, so a missing competing phase is likelier than usual.", "The gap in r²SCAN is typically 20 to 30% too narrow, by our tests.", "With spin–orbit coupling a gap in r²SCAN is usually too narrow, so it needn't be nearer the real one than the gap without."], "caution": "Some of these results are doubtful; see the notes after them.", "values": {"magnetic_order": "antiferromagnetic", "kind_of_order_is_decided_in_this_method": true, "net_moment_μB_per_formula_unit": 0.0, "site_moments_μB": {"Cm": [6.32, -6.32]}, "with_spin_orbit": {"sizes_of_spin_moments_μB": {"Cm": 6.14}}, "without_it_on_the_same_k_points": {"sizes_of_spin_moments_μB": {"Cm": 6.32}}, "list_of_orders": [{"order": "the ground state's order (spins opposed in all of the Cm–Cm pairs at 3.58 Å, all at 8.12 Å and half at 8.97 Å)", "energy_meV_per_magnetic_atom": -11.8}, {"order": "spins opposed in all of the Cm–Cm pairs at 3.58 Å, none at 8.12 Å and all at 8.97 Å", "energy_meV_per_magnetic_atom": -11.7}, {"order": "spins opposed in all of the Cm–Cm pairs at 3.58 Å, none at 8.12 Å and none at 8.97 Å", "energy_meV_per_magnetic_atom": -11.7}, {"order": "spins opposed in half of the Cm–Cm pairs at 3.58 Å, all at 8.12 Å and half at 8.97 Å", "energy_meV_per_magnetic_atom": -6.1}, {"order": "parallel spins", "energy_meV_per_magnetic_atom": 0}]}, "structure": {"cell": {"a": 8.117, "b": 16.003, "c": 3.58, "beta": 101.26}, "sites": [["Ca", "4b", 0, 0.1135, 0], ["Ca", "4b", 0.1247, 0.3185, 0.333], ["Cm", "2a", 0.3565, 0, 0.6692], ["B", "2a", 0.7378, 0, 0.3753], ["B", "4b", 0.3096, 0.1952, 0.7557], ["O", "2a", 0.1797, 0, 0.0889], ["O", "2a", 0.5645, 0, 0.2781], ["O", "4b", 0.1543, 0.1713, 0.5568], ["O", "4b", 0.323, 0.4252, 0.4234], ["O", "4b", 0.325, 0.2698, 0.9483], ["O", "4b", 0.449, 0.1448, 0.7569]], "relaxed_in": "r²SCAN", "starting_structure": "a guess, made by putting other elements into another crystal's structure, with its cell estimated from like compounds, by learned potentials and a fit to DFT's volumes"}, "ground_state": {"method": "r²SCAN", "program": "dft", "energy_above_hull_meV_per_atom": 0}, "notes_on_the_results": {"notes": ["By their coarse meshes of k-points, the list's energies can be several meV off.", "Spins are opposed in all of the Cm–Cm pairs at 3.58 Å. The spins form alternating (1 1 −1) layers, 3.4 Å apart.", "This is the lowest state found from seven collinear starts. The list's distances and energies, per Cm, are from rougher runs with fewer k-points, on the structure relaxed from parallel spins. With the full k-points, and relaxed only where that promised a gain, this state lies 11.7 meV per Cm below parallel spins. Relaxing this order promised next to no gain, so its structure is the one to which the parallel start relaxed. The list leaves out further states, from 0.0 up."]}}